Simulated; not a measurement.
{"formula": "Ac3Al4Si6", "space_group": "P-3m1", "property": "plasma frequency and Fermi velocity", "method": {"name": "r²SCAN", "program": "The DFT code and BoltzTraP2 26.3.1", "known_error": "In our tests on 28 metals, its plasma frequencies missed the measured ones by 13% in the median and were mostly too high, most of all in the magnets Fe and FeSn, at 1.7 and 2.6 times the measured."}, "notes": ["BoltzTraP2 interpolated the bands from 624 irreducible k-points. The sums over the Fermi surface are at 300 K, without spin–orbit coupling. The plasma frequency is Drude's, unscreened. All electrons are taken to have one mean free path λ, which isn't calculated. Correlations that make electrons heavier are left out."], "values": {"plasma_frequency_eV": 3.94, "rms_fermi_velocity_1e5_m_per_s": 6.57, "resistivity_times_mean_free_path_1e-16_ohm_m2": 22.5, "lowest_plasma_frequency_eV": 1.01, "highest_plasma_frequency_eV": 4.77, "resistivity_times_mean_free_path_along_best_axis_1e-16_ohm_m2": 15.5, "resistivity_times_mean_free_path_along_worst_axis_1e-16_ohm_m2": 229}, "structure": {"cell": {"a": 4.252, "c": 19.237}, "sites": [["Ac", "1a", 0, 0, 0], ["Ac", "2c", 0, 0, 0.3846], ["Al", "2d", "1/3", "2/3", 0.1407], ["Al", "2d", "1/3", "2/3", 0.7611], ["Si", "2d", "1/3", "2/3", 0.2729], ["Si", "2d", "1/3", "2/3", 0.5026], ["Si", "2d", "1/3", "2/3", 0.8927]], "relaxed_in": "r²SCAN", "starting_structure": "a guess, made by putting other elements into another crystal's structure, and relaxing or resizing it with learned potentials"}, "ground_state": {"method": "r²SCAN", "program": "dft", "energy_above_hull_meV_per_atom": 1, "magnetic_order": "none"}, "notes_on_the_results": {"notes": ["The plasma frequency is 4.77 eV in the ab plane and 1.01 along c, with a root mean square of 3.94. On their own k-mesh, these sums have 0.32 states per eV and atom at the Fermi level.", "The resistivity times λ is 15.5 × 10⁻¹⁶ Ω m² in the ab plane and 229 along c, with a harmonic mean of 22.5."]}, "run_times": {"this_property": ["r²SCAN single point with band energies, 7 runs (13 atoms, 162 k-points): from 10 s (bands at 38 k-points) to 64 s (bands at 624 k-points) on 16 vCPUs (Intel Xeon), summing to 3.7 min.", "BoltzTraP2, band interpolation and Boltzmann transport, 4 runs (13 atoms, 5 bands): from 4 s (38 irreducible k-points) to 5 s (624 irreducible k-points) on 4 vCPUs (AMD EPYC), summing to 17 s.", "Together these used 61 vCPU-minutes."]}}